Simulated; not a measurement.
{"formula": "CdSb2", "space_group": "P4_32_12", "property": "Bader charges", "method": {"name": "r²SCAN+rVV10, with Bader's analysis of the density", "program": "our DFT code", "known_error": "In our tests on over 100 crystals, our DFT code's and VASP's mean charges of an element differed by 0.01 e in the median, and by about 0.3 e at most, in perchlorates, where our DFT code's match a calculation with all the electrons."}, "notes": ["A Bader charge is not an oxidation state: in a salt it's usually smaller, and in an alloy it also counts how the atoms share the space.", "Our own script averages the atoms' charges, and gives any maximum of the density on a bond between two like atoms of a non-metal or metalloid to those atoms.", "The values leave out spin–orbit coupling.", "The remaining notes are on the crystal's structure and ground state.", "Without spin–orbit coupling, a narrow gap in r²SCAN+rVV10 of a compound of Sb, Te, Hg or Tl can be too wide as well as too narrow."], "values": {"mean_charges_e": {"Cd": 0.33, "Sb": -0.16}, "mean_basin_volumes_Å3": {"Cd": 27.9, "Sb": 39.0}}, "structure": {"cell": {"a": 6.173, "c": 22.24}, "sites": [["Cd", "8b", 0.1441, 0.3603, 0.3009], ["Sb", "8b", 0.0087, 0.0204, 0.377], ["Sb", "8b", 0.1718, 0.3098, 0.804]], "relaxed_in": "r²SCAN+rVV10", "starting_structure": "a guess, made by putting other elements into another crystal's structure, and relaxing or resizing it with learned potentials"}, "ground_state": {"method": "r²SCAN+rVV10", "program": "our DFT code", "energy_above_hull_meV_per_atom": 37, "magnetic_order": "none"}, "notes_on_the_results": {"notes": ["The remaining notes are on the crystal's structure and ground state.", "Another structure of this formula, one built by analogy with a form of CdAs₂, in space group I4_122, lies 17 meV per atom below the crystal."]}, "run_times": {"this_property": ["Our DFT code, r²SCAN+rVV10 single point with Bader charges (24 atoms, 50 k-points): 35 s on 16 vCPUs (AMD EPYC)."]}}